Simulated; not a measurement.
{"formula": "SrSb6S8I4", "space_group": "P-1", "property": "orbital make-up of the electronic states", "method": {"name": "r²SCAN+rVV10, with Löwdin's projections of the states", "program": "our DFT code", "known_error": "In our tests on 61 crystals, our DFT code and VASP agreed within 0.05 eV on a centre and 1 point on a share nine times in ten, but another choice of orbitals often changes a share by 10 to 60% of itself, and typically moves a centre by 0.1 eV, or by 0.3 for an early metal's d and 0.7 for a metal's p."}, "notes": ["Our DFT code projects the states on free atoms' orbitals, made orthogonal by Löwdin's method, and our own script averages over energy, so counts and shares are approximate.", "A shell's centre is the mean energy of the middle 80% of its filled states, over all its element's atoms, and its marks are the means around their 10% and 90% points. Its count includes its share of the bonds, so a formally empty shell has one too.", "Energies are from the valence-band top, and states are counted down to −17 eV. A shell may have gaps between its marks, so its centre is a mean and needn't be a level. Weight in a distant band can pull a mark far out, and the centre too.", "The shares of the highest filled and the lowest empty state are means over any states that are degenerate with them. Those within 0.3 eV can differ, since a flatter band nearby can outweigh that state.", "The rest of the states lies in shells that aren't named, such as most elements' outer s, or in no orbital, as between the atoms. Most metals' empty p shells aren't projected on, so their neighbours' counts and shares take in part of that weight.", "The empty d shell of Sr is projected on for the shares, and not for the counts.", "The d shell of Sr is wide enough to take in part of the neighbours' states, so its weight in the filled states can be too high.", "These states are calculated without spin–orbit coupling, which would split I 5p and Sb 5p.", "The remaining notes are on the crystal's structure and ground state.", "The gap in r²SCAN+rVV10 is typically 20 to 30% too narrow, by our tests.", "With spin–orbit coupling a gap in r²SCAN+rVV10 is usually too narrow, so it needn't be nearer the real one than the gap without."], "values": {"filled_shells": {"Sb 5s": {"electrons_per_atom": 1.8, "centre_eV": -8.09, "lower_mark_eV": -13.5, "upper_mark_eV": -1.4}, "Sb 5p": {"electrons_per_atom": 2.4, "centre_eV": null, "lower_mark_eV": null, "upper_mark_eV": -1.3}, "S 3p": {"electrons_per_atom": 4.6, "centre_eV": -2.52, "lower_mark_eV": null, "upper_mark_eV": -0.8}, "I 5p": {"electrons_per_atom": 5.3, "centre_eV": -1.38, "lower_mark_eV": -3.4, "upper_mark_eV": -0.5}}, "shares_within_0.3_eV_of_the_valence_band_top_percent": {"I 5p": 44, "S 3p": 36, "Sb 5s": 11, "Sb 5p": 7, "the rest": 2}, "shares_within_0.3_eV_of_the_conduction_band_bottom_percent": {"Sb 5p": 58, "S 3p": 14, "I 5p": 11, "Sb 5s": 3, "Sr 4d": 2, "the rest": 12}, "shares_of_the_highest_filled_state_percent": {"I 5p": 44, "S 3p": 37, "Sb 5s": 12, "Sb 5p": 5, "the rest": 2}, "shares_of_the_lowest_empty_state_percent": {"Sb 5p": 66, "I 5p": 10, "S 3p": 5, "Sb 5s": 2, "Sr 4d": 1, "the rest": 16}}, "structure": {"cell": {"a": 7.194, "b": 9.148, "c": 9.273, "alpha": 90.13, "beta": 108.41, "gamma": 94.76}, "sites": [["Sr", "1a", 0, 0, 0], ["Sb", "2i", 0.1973, 0.3115, 0.7403], ["Sb", "2i", 0.2525, 0.9153, 0.4469], ["Sb", "2i", 0.2588, 0.6295, 0.1606], ["S", "2i", 0.0877, 0.327, 0.9761], ["S", "2i", 0.0943, 0.0426, 0.7074], ["S", "2i", 0.1324, 0.6365, 0.4205], ["S", "2i", 0.3669, 0.8976, 0.2181], ["I", "2i", 0.3065, 0.2587, 0.4059], ["I", "2i", 0.3569, 0.6929, 0.8808]], "relaxed_in": "r²SCAN+rVV10", "starting_structure": "a guess, made by putting other elements into another crystal's structure, and relaxing or resizing it with learned potentials"}, "ground_state": {"method": "r²SCAN+rVV10", "program": "our DFT code", "energy_above_hull_meV_per_atom": 4, "magnetic_order": "none"}, "notes_on_the_results": {"notes": ["Part of Sb 5p lies far down, among the s bands, which pull its lower mark down to −11.7 eV, and can pull its centre too, which comes out at −4.07 eV, so neither is given as a value.", "Part of S 3p lies far down, among the s bands, which pull its lower mark down to −5.8 eV, so that isn't given as a value."]}, "run_times": {"this_property": ["Our DFT code, r²SCAN+rVV10 single point with density of states, 2 runs (19 atoms, 36 k-points, 336-point k-mesh for the density of states): 2.8 to 3.3 min each on 16 vCPUs (Intel Xeon).", "Of these, the runs added for the analysis of the shells (methods run: r²SCAN+rVV10) used 53 vCPU-minutes.", "Of these, the runs added for the analysis of the band edges (methods run: r²SCAN+rVV10) used 44 vCPU-minutes.", "A calculation may also rest on runs that weren't added for it."]}}